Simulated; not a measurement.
{"property": "the segregation of a surface solute to a step, and its effect on the step's energy", "crystal": "fcc Cu", "terrace": "(111)", "step": "the A step (close-packed, with a square microfacet)", "guest": "Pb", "series": ["Solutes at the A step (close-packed, with a square microfacet) on Cu(111), by the guest", "Pb as a solute at steps, by the surface and its step"], "method": "Plane-wave PAW DFT in VASP 6.6.1, in r²SCAN+rVV10, PBEsol and RPBE, with the datasets Cu and Pb_d (made for PBE), a cutoff of 400 eV and 0.3 eV of first-order Methfessel–Paxton smearing, from which the energies are extrapolated to none. In rVV10, b is 11.95. PBEsol relaxed the atoms, keeping their symmetry, until no force passed 0.015 eV/Å, with rough real-space projectors and 8 k-points in the whole zone. Each method's energy is a single point on that structure, stretched to the method's own bulk lattice, on 40 k-points in PBEsol and as dense a mesh in the others. The runs have no spin. There is no spin–orbit, zero-point or thermal term. No reconstruction was tried, though some real faces and edges have one. The slab is a (557) vicinal face of 84 atoms, about 5 layers thick with its lowest 42 atoms held, whose terraces are 12.4 Å wide. It has one guest in each 7.6 Å along the steps. The k-mesh is about 1.4 times as dense each way as our usual one. All sites share that cell and k-mesh, and the single points have a dipole correction.", "definitions": "The guest took the place of one Cu atom in the top layer: in the terrace's middle, in the step's edge, or in its foot, which is the lower terrace's first bare row. It was also added against the step, where the next row would begin, and in each sort of hollow in the terrace's middle. Those slabs have one more Cu atom, which is counted at the bulk metal's energy, as if it came from a kink. Deeper sites, kinks and pairs of guests weren't tried, and any of them may lie lower. The binding is the lowest energy in the terrace's middle less the lowest at the step, so a positive one means that the guest gathers at steps. The ratio of occupancies is the Boltzmann factor of that alone, for dilute guests in equilibrium. The change in the step's energy is for moving one guest from the terraces to each 7.6 Å of step. Distances are PBEsol's, with the edge and the terrace's plane taken at the unrelaxed sites, and neighbours' coordinates are along the step, across it towards the lower terrace, and up from the terrace. A change in the work function is from the clean slab's, is converged only to about 0.04 eV, and is left out where a run's density hadn't settled enough for that.", "known_errors": "This method missed our check against 30 observations of whether a guest gathers at steps, which asked it to beat always guessing steps. The sign of r²SCAN+rVV10's binding was right in 27 of the 29 that it was run on, and PBEsol's and RPBE's in 28 of 30, exactly as many as by that guess. Every wrong sign was that of a binding within about 0.06 eV of zero, and r²SCAN+rVV10's for Fe in Pt compared unlike magnetic states. The test is weak: only two of the observed guests stay on terraces, several were seen as rows and not as single atoms, and it doesn't test the binding's size. Those counts are for our usual k-mesh. On a denser one, r²SCAN+rVV10's binding of S on Cu(100) goes from just under zero to 0.02 eV, which makes that sign wrong too. The cell's size is the largest numerical error that we found. In PBEsol tests of guests on Cu, Mo and Ru, terraces about 1.5 times as wide moved the binding by 0.01 to 0.12 eV, which is 5 to 40% of those over 0.1 eV. From five to seven layers, that of Cu in Mo ranged from 0.30 to 0.35 eV. From five to eight, that of In in Cu fell from 0.13 to 0.09 eV, though on a denser k-mesh only from 0.11 to 0.10. Denser meshes moved four guests' bindings by at most 0.02 eV (17%), but that of S on a thinner slab of Cu(100) from 0.03 to 0.06 eV. For 40 guests on Cu and Ag that we chose for their sensitivity to the mesh, one 1.4 times as dense each way as our usual one moved the bindings by a median of 0.03 eV and by at most 0.05 eV, and those over 0.1 eV by 4 to 30%. On Al, a mesh 1.7 times as dense each way as our usual one moved them by up to 0.05 eV, which took that of Ag from 0.25 to 0.20 eV (20%). Relaxing in each method moved those of In and O on Cu, which have no spin, by under 0.01 eV (5%). In r²SCAN+rVV10 it lowered that of Mo in Cu, whose moment differs between methods, by 0.03 eV (19%). Randomly moved starts found no lower site in four cases.", "binding_to_the_step_eV": {"r²SCAN+rVV10": 0.31, "PBEsol": 0.31, "RPBE": 0.27}, "agreement": "The methods agree on its sign, and their range is 15% of their mean.", "energies_relative_to_that_in_the_terrace_eV": {"in the edge": {"r²SCAN+rVV10": -0.31, "PBEsol": -0.31, "RPBE": -0.27}, "in the foot": {"r²SCAN+rVV10": 0.51, "PBEsol": 0.46, "RPBE": 0.42}, "added against the step": {"r²SCAN+rVV10": -0.22, "PBEsol": -0.2, "RPBE": -0.19}, "added on the terrace": {"r²SCAN+rVV10": 0.38, "PBEsol": 0.42, "RPBE": 0.27}}, "lowest_at_the_step": {"r²SCAN+rVV10": "in the edge", "PBEsol": "in the edge", "RPBE": "in the edge"}, "check_of_the_k_mesh": "On the relaxations' mesh, which is about 2.1 times as coarse each way, PBEsol's binding changes by -76 meV (25%), and its energies relative to the terrace by up to 76 meV.", "log10_of_the_ratio_of_the_best_step_site's_occupancy_to_the_best_terrace_site's": {"25 °C": {"r²SCAN+rVV10": 5.2, "PBEsol": 5.2, "RPBE": 4.5}, "200 °C": {"r²SCAN+rVV10": 3.3, "PBEsol": 3.3, "RPBE": 2.8}, "400 °C": {"r²SCAN+rVV10": 2.3, "PBEsol": 2.3, "RPBE": 2.0}}, "change_in_the_step's_energy_at_this_coverage_meV_per_ang": {"r²SCAN+rVV10": -41, "PBEsol": -40, "RPBE": -34}, "clean_step_energy_from_thicker_slabs_meV_per_ang": {"r²SCAN+rVV10": 132, "PBEsol": 125, "RPBE": 91}, "sites": [{"site": 1, "place": "in the terrace", "nearest_atoms": "6 Cu of the terrace at 2.70 to 2.72 Å and 3 Cu beneath the surface at 3.23 Å", "above_the_terrace's_plane_ang": 0.83, "energy_relative_to_that_in_the_terrace_eV": {"r²SCAN+rVV10": 0.0, "PBEsol": 0.0, "RPBE": 0.0}, "neighbours_from_the_guest_ang": ["Cu -1.29 -2.21 -0.86", "Cu 1.29 -2.21 -0.86", "Cu 2.56 0.01 -0.87", "Cu -2.56 0.01 -0.87", "Cu -1.29 2.23 -0.88", "Cu 1.29 2.23 -0.88", "Cu 0.00 1.44 -2.89", "Cu -1.25 -0.72 -2.89", "Cu 1.25 -0.72 -2.89"]}, {"site": 2, "place": "in the edge", "nearest_atoms": "2 Cu of the edge at 2.65 Å, 1 Cu of the foot at 2.80 Å, 2 Cu of the terrace at 2.83 Å and 2 Cu beneath the surface at 2.98 Å", "beyond_the_edge_ang": 0.22, "above_the_edge_ang": 0.43, "energy_relative_to_that_in_the_terrace_eV": {"r²SCAN+rVV10": -0.31, "PBEsol": -0.31, "RPBE": -0.27}, "neighbours_from_the_guest_ang": ["Cu 2.57 -0.35 -0.56", "Cu -2.57 -0.35 -0.56", "Cu 0.00 1.29 -2.49", "Cu 1.27 -2.48 -0.49", "Cu -1.27 -2.48 -0.49", "Cu 1.25 -0.92 -2.54", "Cu -1.25 -0.92 -2.54"]}, {"site": 3, "place": "in the foot", "nearest_atoms": "1 Cu of the edge at 2.51 Å, 2 Cu of the terrace at 2.60 Å and 2 Cu of the foot at 2.78 Å", "beyond_the_edge_ang": 1.84, "above_the_edge_ang": -0.97, "energy_relative_to_that_in_the_terrace_eV": {"r²SCAN+rVV10": 0.51, "PBEsol": 0.46, "RPBE": 0.42}, "neighbours_from_the_guest_ang": ["Cu 0.00 -2.25 1.10", "Cu 1.32 1.91 -1.16", "Cu -1.32 1.91 -1.16", "Cu 2.55 -0.34 -1.07", "Cu -2.55 -0.34 -1.07", "Cu 1.24 -2.55 -1.12", "Cu -1.24 -2.55 -1.12"]}, {"site": 4, "place": "added against the step", "nearest_atoms": "1 Cu of the terrace at 2.69 Å, 2 Cu of the edge at 2.77 Å and 2 Cu of the foot at 2.78 Å", "beyond_the_edge_ang": 2.34, "above_the_edge_ang": 0.24, "energy_relative_to_that_in_the_terrace_eV": {"r²SCAN+rVV10": -0.22, "PBEsol": -0.2, "RPBE": -0.19}, "change_in_the_work_function_eV": {"PBEsol": -0.18}, "neighbours_from_the_guest_ang": ["Cu 0.00 1.36 -2.32", "Cu 1.27 -2.44 -0.33", "Cu -1.27 -2.44 -0.33", "Cu 1.30 -0.84 -2.31", "Cu -1.30 -0.84 -2.31"]}, {"site": 5, "place": "added on the terrace, in an fcc hollow", "nearest_atoms": "3 Cu of the terrace at 2.65 to 2.67 Å", "above_the_terrace's_plane_ang": 2.13, "energy_relative_to_that_in_the_terrace_eV": {"r²SCAN+rVV10": 0.38, "PBEsol": 0.42, "RPBE": 0.27}, "neighbours_from_the_guest_ang": ["Cu -1.30 -0.71 -2.19", "Cu 1.30 -0.71 -2.19", "Cu 0.00 1.51 -2.20"]}, {"site": 6, "place": "added on the terrace, in an hcp hollow", "nearest_atoms": "3 Cu of the terrace at 2.65 to 2.68 Å", "above_the_terrace's_plane_ang": 2.15, "energy_above_this_place's_lowest_in_the_relaxations_eV": {"PBEsol": 0.0}}], "clean_slab_in_PBEsol": {"work_function_eV": 4.78, "atom_of_the_terrace": {"neighbours_within_3.0_ang": 9, "filled_d_states'_centre_relative_to_the_Fermi_level_eV": -2.59}, "atom_of_the_foot": {"neighbours_within_3.0_ang": 10, "filled_d_states'_centre_relative_to_the_Fermi_level_eV": -2.65}, "atom_of_the_edge": {"neighbours_within_3.0_ang": 7, "filled_d_states'_centre_relative_to_the_Fermi_level_eV": -2.41}}, "bulk_lattices_ang": {"r²SCAN+rVV10": {"a": 3.571}, "PBEsol": {"a": 3.57}, "RPBE": {"a": 3.677}}, "run_times": ["r²SCAN+rVV10 fit of a bulk lattice, in VASP (1 atoms): 269 s on 16 vCPUs (AMD EPYC).", "PBEsol fit of a bulk lattice, in VASP (1 atoms): 50 s on 16 vCPUs (AMD EPYC).", "RPBE fit of a bulk lattice, in VASP (1 atoms): 55 s on 16 vCPUs (AMD EPYC).", "PBEsol relaxation of a slab, in VASP (28 atoms): 550 s on 16 vCPUs (AMD EPYC).", "PBEsol relaxation of a slab, in VASP, 6 runs (84 to 85 atoms): 989 to 2,793 s each on 32 vCPUs (AMD EPYC).", "PBEsol single point of a slab, in VASP, 7 runs (84 to 85 atoms): 750 to 3,162 s each on 32 vCPUs (AMD EPYC, Intel Xeon).", "r²SCAN+rVV10 single point of a slab, in VASP, 5 runs (84 to 85 atoms): 1,712 to 3,874 s each on 32 vCPUs (AMD EPYC, Intel Xeon).", "RPBE single point of a slab, in VASP, 5 runs (84 to 85 atoms): 1,403 to 3,339 s each on 32 vCPUs (AMD EPYC)."]}